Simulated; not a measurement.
{"formula": "As2Te2O9", "space_group": "Cc", "property": "infrared spectrum", "method": {"name": "r²SCAN, from the harmonic vibrations at Γ and the Born charges", "program": "dft", "known_error": "In our tests of r²SCAN on 200 measured infrared and Raman lines of 41 crystals, half of the frequencies were within 1.6% and nine in ten within 7%, soft ones worst, but no intensity was compared with a measurement."}, "notes": ["By symmetry, the optical modes are 37A′ + 38A″, seen in both Raman and infrared spectra.", "Only a few kinds of bond are examined in naming a mode's motion, so it may also stretch others.", "The lines are at their harmonic, transverse frequencies. Stability away from Γ wasn't calculated. Intensities are areas, averaged over directions and for a mole of the formula as it's written. A relative one has the largest as 100. Brackets give the direction of the field that is absorbed. Only the main shares of the kinetic energy are given.", "The values leave out spin–orbit coupling.", "The remaining notes are on the crystal's structure and ground state.", "The gap in r²SCAN is typically 20 to 30% too narrow, by our tests."], "caution": "Some of these results are doubtful; see the notes after them.", "structure": {"cell": {"a": 5.562, "b": 14.016, "c": 9.927, "beta": 104.42}, "sites": [["As", "4a", 0, 0.0935, 0], ["As", "4a", 0.0626, 0.1878, 0.586], ["Te", "4a", 0.0276, 0.4645, 0.0559], ["Te", "4a", 0.2635, 0.2079, 0.2923], ["O", "4a", 0.0128, 0.1951, 0.4107], ["O", "4a", 0.0156, 0.2067, 0.9474], ["O", "4a", 0.0345, 0.294, 0.6602], ["O", "4a", 0.0881, 0.0924, 0.1769], ["O", "4a", 0.1932, 0.02, 0.9412], ["O", "4a", 0.2073, 0.4481, 0.4397], ["O", "4a", 0.3555, 0.1456, 0.6459], ["O", "4a", 0.3607, 0.3893, 0.1312], ["O", "4a", 0.483, 0.1121, 0.391]], "relaxed_in": "r²SCAN", "starting_structure": "a guess, made by putting other elements into another crystal's structure, and relaxing or resizing it with learned potentials"}, "values": {"infrared_active_lines": 75, "strongest_line_cm-1": 756, "its_intensity_km_per_mol": 1648, "total_intensity_km_per_mol": 13323, "highest_polar_longitudinal_frequency_cm-1": 902, "lines": [{"frequency_cm-1": 52, "symmetry": "A″ (∥ b)", "relative_intensity": 0, "raman_active": true, "kinetic_energy": "Te 40%, As 34%, O 26%"}, {"frequency_cm-1": 58, "symmetry": "A′ (⊥ b)", "relative_intensity": 0, "raman_active": true, "kinetic_energy": "O 37%, Te 37%, As 26%"}, {"frequency_cm-1": 70, "symmetry": "A″ (∥ b)", "relative_intensity": 0, "raman_active": true, "kinetic_energy": "O 57%, Te 38%"}, {"frequency_cm-1": 76, "symmetry": "A′ (⊥ b)", "relative_intensity": 0, "raman_active": true, "kinetic_energy": "Te 55%, O 39%"}, {"frequency_cm-1": 92, "symmetry": "A″ (∥ b)", "relative_intensity": 0, "raman_active": true, "kinetic_energy": "Te 47%, O 38%, As 15%"}, {"frequency_cm-1": 93, "symmetry": "A″ (∥ b)", "relative_intensity": 0, "raman_active": true, "kinetic_energy": "O 51%, As 25%, Te 25%"}, {"frequency_cm-1": 94, "symmetry": "A′ (⊥ b)", "relative_intensity": 3, "raman_active": true, "kinetic_energy": "Te 65%, O 23%"}, {"frequency_cm-1": 102, "symmetry": "A′ (⊥ b)", "relative_intensity": 1, "raman_active": true, "kinetic_energy": "O 52%, As 43%", "motion": "shifts AsO₄ groups"}, {"frequency_cm-1": 109, "symmetry": "A″ (∥ b)", "relative_intensity": 1, "raman_active": true, "kinetic_energy": "Te 60%, O 26%"}, {"frequency_cm-1": 118, "symmetry": "A′ (⊥ b)", "relative_intensity": 2, "raman_active": true, "kinetic_energy": "O 62%, Te 21%, As 17%"}, {"frequency_cm-1": 132, "symmetry": "A″ (∥ b)", "relative_intensity": 2, "raman_active": true, "kinetic_energy": "O 54%, Te 23%, As 22%"}, {"frequency_cm-1": 134, "symmetry": "A′ (⊥ b)", "relative_intensity": 0, "raman_active": true, "kinetic_energy": "O 60%, As 27%"}, {"frequency_cm-1": 138, "symmetry": "A″ (∥ b)", "relative_intensity": 1, "raman_active": true, "kinetic_energy": "O 62%, As 36%", "motion": "shifts AsO₄ groups"}, {"frequency_cm-1": 151, "symmetry": "A″ (∥ b)", "relative_intensity": 0, "raman_active": true, "kinetic_energy": "O 63%, As 32%"}, {"frequency_cm-1": 151, "symmetry": "A′ (⊥ b)", "relative_intensity": 0, "raman_active": true, "kinetic_energy": "O 52%, As 43%", "motion": "shifts AsO₄ groups"}, {"frequency_cm-1": 160, "symmetry": "A′ (⊥ b)", "relative_intensity": 14, "raman_active": true, "kinetic_energy": "O 45%, Te 41%"}, {"frequency_cm-1": 169, "symmetry": "A″ (∥ b)", "relative_intensity": 10, "raman_active": true, "kinetic_energy": "O 57%, Te 31%"}, {"frequency_cm-1": 171, "symmetry": "A′ (⊥ b)", "relative_intensity": 20, "raman_active": true, "kinetic_energy": "Te 44%, O 41%, As 15%"}, {"frequency_cm-1": 174, "symmetry": "A″ (∥ b)", "relative_intensity": 11, "raman_active": true, "kinetic_energy": "O 65%, Te 24%"}, {"frequency_cm-1": 178, "symmetry": "A′ (⊥ b)", "relative_intensity": 4, "raman_active": true, "kinetic_energy": "O 76%, Te 20%", "motion": "turns AsO₄ groups"}, {"frequency_cm-1": 187, "symmetry": "A″ (∥ b)", "relative_intensity": 1, "raman_active": true, "kinetic_energy": "Te 43%, O 40%, As 17%"}, {"frequency_cm-1": 189, "symmetry": "A′ (⊥ b)", "relative_intensity": 35, "raman_active": true, "kinetic_energy": "O 54%, Te 31%"}, {"frequency_cm-1": 198, "symmetry": "A″ (∥ b)", "relative_intensity": 9, "raman_active": true, "kinetic_energy": "O 46%, Te 38%, As 16%"}, {"frequency_cm-1": 206, "symmetry": "A″ (∥ b)", "relative_intensity": 3, "raman_active": true, "kinetic_energy": "O 84%", "motion": "turns AsO₄ groups"}, {"frequency_cm-1": 211, "symmetry": "A′ (⊥ b)", "relative_intensity": 10, "raman_active": true, "kinetic_energy": "O 57%, Te 29%"}, {"frequency_cm-1": 215, "symmetry": "A′ (⊥ b)", "relative_intensity": 4, "raman_active": true, "kinetic_energy": "O 53%, Te 34%"}, {"frequency_cm-1": 215, "symmetry": "A″ (∥ b)", "relative_intensity": 6, "raman_active": true, "kinetic_energy": "O 55%, Te 23%, As 22%"}, {"frequency_cm-1": 230, "symmetry": "A′ (⊥ b)", "relative_intensity": 56, "raman_active": true, "kinetic_energy": "O 66%, Te 20%"}, {"frequency_cm-1": 236, "symmetry": "A″ (∥ b)", "relative_intensity": 0, "raman_active": true, "kinetic_energy": "O 37%, As 36%, Te 27%"}, {"frequency_cm-1": 257, "symmetry": "A′ (⊥ b)", "relative_intensity": 5, "raman_active": true, "kinetic_energy": "O 76%, Te 23%"}, {"frequency_cm-1": 271, "symmetry": "A′ (⊥ b)", "relative_intensity": 10, "raman_active": true, "kinetic_energy": "O 89%", "motion": "bends AsO₄ groups"}, {"frequency_cm-1": 272, "symmetry": "A″ (∥ b)", "relative_intensity": 0, "raman_active": true, "kinetic_energy": "O 66%, Te 23%"}, {"frequency_cm-1": 283, "symmetry": "A″ (∥ b)", "relative_intensity": 2, "raman_active": true, "kinetic_energy": "O 79%", "motion": "bends AsO₄ groups"}, {"frequency_cm-1": 298, "symmetry": "A′ (⊥ b)", "relative_intensity": 20, "raman_active": true, "kinetic_energy": "O 88%"}, {"frequency_cm-1": 306, "symmetry": "A″ (∥ b)", "relative_intensity": 0, "raman_active": true, "kinetic_energy": "O 90%"}, {"frequency_cm-1": 310, "symmetry": "A′ (⊥ b)", "relative_intensity": 12, "raman_active": true, "kinetic_energy": "O 72%, As 21%", "motion": "bends AsO₄ groups"}, {"frequency_cm-1": 318, "symmetry": "A″ (∥ b)", "relative_intensity": 7, "raman_active": true, "kinetic_energy": "O 80%, As 15%", "motion": "bends AsO₄ groups"}, {"frequency_cm-1": 324, "symmetry": "A″ (∥ b)", "relative_intensity": 0, "raman_active": true, "kinetic_energy": "O 66%, As 24%"}, {"frequency_cm-1": 324, "symmetry": "A′ (⊥ b)", "relative_intensity": 3, "raman_active": true, "kinetic_energy": "O 81%, As 16%", "motion": "bends AsO₄ groups"}, {"frequency_cm-1": 335, "symmetry": "A″ (∥ b)", "relative_intensity": 16, "raman_active": true, "kinetic_energy": "O 83%"}, {"frequency_cm-1": 338, "symmetry": "A′ (⊥ b)", "relative_intensity": 10, "raman_active": true, "kinetic_energy": "O 83%"}, {"frequency_cm-1": 352, "symmetry": "A′ (⊥ b)", "relative_intensity": 2, "raman_active": true, "kinetic_energy": "O 86%", "motion": "turns AsO₄ groups"}, {"frequency_cm-1": 354, "symmetry": "A″ (∥ b)", "relative_intensity": 3, "raman_active": true, "kinetic_energy": "O 76%"}, {"frequency_cm-1": 381, "symmetry": "A′ (⊥ b)", "relative_intensity": 22, "raman_active": true, "kinetic_energy": "O 73%", "motion": "bends AsO₄ groups"}, {"frequency_cm-1": 384, "symmetry": "A″ (∥ b)", "relative_intensity": 2, "raman_active": true, "kinetic_energy": "O 85%", "motion": "bends AsO₄ groups"}, {"frequency_cm-1": 404, "symmetry": "A′ (⊥ b)", "relative_intensity": 0, "raman_active": true, "kinetic_energy": "O 84%", "motion": "bends AsO₄ groups"}, {"frequency_cm-1": 405, "symmetry": "A″ (∥ b)", "relative_intensity": 4, "raman_active": true, "kinetic_energy": "O 83%"}, {"frequency_cm-1": 414, "symmetry": "A′ (⊥ b)", "relative_intensity": 11, "raman_active": true, "kinetic_energy": "O 81%, As 17%", "motion": "bends AsO₄ groups"}, {"frequency_cm-1": 428, "symmetry": "A′ (⊥ b)", "relative_intensity": 0, "raman_active": true, "kinetic_energy": "O 83%", "motion": "bends AsO₄ groups"}, {"frequency_cm-1": 431, "symmetry": "A″ (∥ b)", "relative_intensity": 0, "raman_active": true, "kinetic_energy": "O 89%", "motion": "bends AsO₄ groups"}, {"frequency_cm-1": 439, "symmetry": "A″ (∥ b)", "relative_intensity": 1, "raman_active": true, "kinetic_energy": "O 85%", "motion": "bends AsO₄ groups"}, {"frequency_cm-1": 440, "symmetry": "A′ (⊥ b)", "relative_intensity": 21, "raman_active": true, "kinetic_energy": "O 87%", "motion": "bends AsO₄ groups"}, {"frequency_cm-1": 459, "symmetry": "A″ (∥ b)", "relative_intensity": 0, "raman_active": true, "kinetic_energy": "O 80%, As 16%", "motion": "bends AsO₄ groups"}, {"frequency_cm-1": 461, "symmetry": "A′ (⊥ b)", "relative_intensity": 10, "raman_active": true, "kinetic_energy": "O 84%", "motion": "bends AsO₄ groups"}, {"frequency_cm-1": 475, "symmetry": "A″ (∥ b)", "relative_intensity": 0, "raman_active": true, "kinetic_energy": "O 88%", "motion": "bends AsO₄ groups"}, {"frequency_cm-1": 490, "symmetry": "A′ (⊥ b)", "relative_intensity": 0, "raman_active": true, "kinetic_energy": "O 85%", "motion": "bends AsO₄ groups"}, {"frequency_cm-1": 496, "symmetry": "A″ (∥ b)", "relative_intensity": 28, "raman_active": true, "kinetic_energy": "O 83%", "motion": "bends AsO₄ groups"}, {"frequency_cm-1": 714, "symmetry": "A′ (⊥ b)", "relative_intensity": 50, "raman_active": true, "kinetic_energy": "O 90%", "motion": "stretches Te–O"}, {"frequency_cm-1": 723, "symmetry": "A″ (∥ b)", "relative_intensity": 17, "raman_active": true, "kinetic_energy": "O 90%", "motion": "stretches Te–O"}, {"frequency_cm-1": 733, "symmetry": "A′ (⊥ b)", "relative_intensity": 91, "raman_active": true, "kinetic_energy": "O 80%, As 20%", "motion": "stretches As–O antisymmetrically"}, {"frequency_cm-1": 735, "symmetry": "A″ (∥ b)", "relative_intensity": 13, "raman_active": true, "kinetic_energy": "O 80%, As 20%", "motion": "stretches As–O antisymmetrically"}, {"frequency_cm-1": 750, "symmetry": "A′ (⊥ b)", "relative_intensity": 61, "raman_active": true, "kinetic_energy": "O 82%, As 18%", "motion": "stretches As–O antisymmetrically"}, {"frequency_cm-1": 756, "symmetry": "A″ (∥ b)", "relative_intensity": 100, "raman_active": true, "kinetic_energy": "O 80%, As 19%", "motion": "stretches As–O antisymmetrically"}, {"frequency_cm-1": 767, "symmetry": "A′ (⊥ b)", "relative_intensity": 51, "raman_active": true, "kinetic_energy": "O 79%, As 20%", "motion": "stretches As–O antisymmetrically"}, {"frequency_cm-1": 770, "symmetry": "A′ (⊥ b)", "relative_intensity": 8, "raman_active": true, "kinetic_energy": "O 82%, As 17%", "motion": "stretches As–O antisymmetrically"}, {"frequency_cm-1": 783, "symmetry": "A″ (∥ b)", "relative_intensity": 2, "raman_active": true, "kinetic_energy": "O 82%, As 18%", "motion": "stretches As–O antisymmetrically"}, {"frequency_cm-1": 787, "symmetry": "A′ (⊥ b)", "relative_intensity": 8, "raman_active": true, "kinetic_energy": "O 82%, As 18%", "motion": "stretches As–O antisymmetrically"}, {"frequency_cm-1": 792, "symmetry": "A″ (∥ b)", "relative_intensity": 0, "raman_active": true, "kinetic_energy": "O 84%, As 15%", "motion": "stretches As–O antisymmetrically"}, {"frequency_cm-1": 807, "symmetry": "A″ (∥ b)", "relative_intensity": 2, "raman_active": true, "kinetic_energy": "O 90%", "motion": "stretches As–O"}, {"frequency_cm-1": 824, "symmetry": "A′ (⊥ b)", "relative_intensity": 2, "raman_active": true, "kinetic_energy": "O 98%", "motion": "stretches As–O symmetrically"}, {"frequency_cm-1": 826, "symmetry": "A″ (∥ b)", "relative_intensity": 1, "raman_active": true, "kinetic_energy": "O 95%", "motion": "stretches As–O"}, {"frequency_cm-1": 844, "symmetry": "A′ (⊥ b)", "relative_intensity": 0, "raman_active": true, "kinetic_energy": "O 99%", "motion": "stretches As–O symmetrically"}, {"frequency_cm-1": 854, "symmetry": "A″ (∥ b)", "relative_intensity": 1, "raman_active": true, "kinetic_energy": "O 93%", "motion": "stretches As–O"}, {"frequency_cm-1": 883, "symmetry": "A′ (⊥ b)", "relative_intensity": 7, "raman_active": true, "kinetic_energy": "O 86%", "motion": "stretches As–O antisymmetrically"}, {"frequency_cm-1": 899, "symmetry": "A″ (∥ b)", "relative_intensity": 0, "raman_active": true, "kinetic_energy": "O 85%", "motion": "stretches As–O antisymmetrically"}]}, "ground_state": {"method": "r²SCAN", "program": "dft", "energy_above_hull_meV_per_atom": 9, "magnetic_order": "none"}, "notes_on_the_results": {"notes": ["The second strongest line, at 733 cm⁻¹, is 91% as strong as the strongest, so a small error could make them change places.", "The Born charges, as means over directions and each element's atoms, are 4.12 for As, 5.30 for Te and −2.10 for O. A line's dipole needn't follow from the mean Born charges, since their principal values run from 3.23 to 5.40 for As, from 3.25 to 6.79 for Te and from −4.21 to −0.78 for O."]}, "run_times": {"this_property": ["r²SCAN DFPT Γ-point phonons, permittivity and Born charges with their ground state (26 atoms, 30 k-points, further k-points of its own for the field's response): 1.7 min on 16 vCPUs (Intel Xeon)."]}}